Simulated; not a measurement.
{"material": "R-3m PtCoO₂(0001) on R-3m Ba₃V₂O₈(0001)", "family": "metals on semiconductors and insulators", "design": {"substrate": "Ba3V2O8", "film": "PtCoO2", "fit": 1}, "method": "One abrupt interface between two stoichiometric slabs in vacuum, at 0 K, with the film strained to the substrate. Indices are on the axes of each space group's standard setting. Each crystal was relaxed beforehand in r²SCAN+rVV10 in VASP. The learned potential PET-MAD ranked its faces and endings, and with D3 chose the arrangement, and but for magnetic metals and some other magnets set the film's thinning and inner displacements and each slab's far face, which DFT holds as they are. r²SCAN+rVV10 in our DFT code (PAW, 480 eV, dipole correction) relaxed up to 6 Å on each side of the interface, and the same atoms of each slab alone, for up to three pairs of endings. The values are those of the pair with the highest work of separation less the cost of its two cuts, which is the potential's less what the bare slabs gain in DFT. Band edges are those of the unstrained bulk crystals in HSE06, plus any spin–orbit shift from r²SCAN in VASP, lined up by the atoms' potentials in each slab's middle, and followed to the interface along any field there.", "check_against_measurements": {"summary": "The barriers were compared with published measurements on 249 pairs, whatever face was measured and with a pair's two barriers related by its measured gap, and were 0.45 eV off for electrons and 0.53 for holes (root mean square), with the largest misses on wide gaps. Their differences between two substrates under one metal beat predicting none, though for electrons only narrowly without the gaps of over 5 eV, but those between two metals on one substrate didn't: they were 0.44 eV off against 0.38, though 70% of those measured at 0.2 eV or more had the right sign. The works were compared with those of 62 pairs, mostly from liquid drops on ceramics or glass and then raised by 28% (the median by which the solid metals' calculated surface energies exceed their liquids' measured surface tensions), and were 0.76 J/m² too high on average, most of all on nitrides, SiC and diamond, and their differences were worse than predicting none (1.04 against 0.54 J/m²). The dipole is unchecked. Where two metals' barriers were calculated to differ by 0.65 eV or more, the measured difference was typically a third of that, so a ranking of metals is the calculation's, and may not hold in real contacts. The 25 electron barriers that were calculated at 0.6 eV or less, with 1.5 eV or more for holes, were 0.5 eV too low on average. About a fifth of the library was added after this comparison: most of its magnets, ordered alloys and semimetals, every crystal of over 24 atoms, and those with Pr, Nd or a noble gas. Eleven electron barriers with those metals, seven of them Cr's, were then 0.77 eV off, or 0.43 without Cr on BN, which was 2.2 eV too low. Three more were stopped unfinished.", "properties": {"electron barrier": {"bar": "missed, with an error in a change of substrate of 0.63 eV, against a bar of 0.40 and 1.31 for predicting no change", "least_change_taken_as_resolved": "0.65 eV"}, "hole barrier": {"bar": "missed, with an error in a change of substrate of 0.80 eV, against a bar of 0.40 and 1.71 for predicting no change", "least_change_taken_as_resolved": "0.8 eV"}}, "failed": {"a barrier's change between two metals on one substrate": "an error of 0.44 eV, against a bar of 0.40 and 0.38 for predicting no change", "work of separation": "an error in a change of 1.04 J/m², against a bar of 0.45 and 0.54 for predicting no change"}}, "known_limit": "Against measurements of liquid metals on crystals with a gap, this method's works of separation did worse than predicting no change. They are those of ideal, clean faces, and can be many times the measured ones, above all on diamond, SiC and nitrides. Our DFT code often warns that a k-mesh, which is shifted off Γ, lacks the crystal's symmetry. For 107 bulk crystals with that warning, the HSE06 gaps were within 0.1 eV of VASP's. Its effect on the slabs is untested.", "warnings": ["Nothing tests how far the two crystals would react in time, or whether this interface could be grown. Other faces, endings or oxygen contents can give very different values."], "caution": "Some of these results are doubtful; see the notes after them.", "substrate": {"formula": "Ba3V2O8", "space_group": "R-3m", "lattice_lengths_A": [5.751, 5.751, 21.286], "face": "(0001)", "cells_in_the_ending": 1, "outer_planes_before_relaxing": "Ba, O₃ at 0.6 Å, V at 1.2 Å, BaO₂ at 2.7 Å", "on_the_relaxed_bare_face": "each element's outermost atom lies at a depth of 0.0 Å for Ba, 0.4 Å for O and 1.0 Å for V", "hse06_gap_eV": 5.34, "r2scan_rvv10_gap_without_spin_orbit_coupling_eV": 4.16, "spin_orbit_coupling_included": true, "bare_ionisation_energy_eV": 5.46, "bare_electron_affinity_eV": 0.12}, "film": {"formula": "PtCoO2", "space_group": "R-3m", "lattice_lengths_A": [2.815, 2.815, 17.819], "face": "(0001)", "cells_in_the_ending": 1, "outer_planes_before_relaxing": "Pt, O at 2.0 Å, Co at 3.0 Å", "on_the_relaxed_bare_face": "each element's outermost atom lies at a depth of 0.0 Å for Pt, 2.0 Å for O and 3.0 Å for Co", "note": "The lattice lengths are the unstrained crystal's, and the bare levels the strained film's.", "bare_work_function_eV": 5.08}, "fit": "4 cells of PtCoO₂(0001) on 1 of Ba₃V₂O₈(0001), with [11-20] along [1-210], in 28.6 Å² and 71 atoms; the film is strained by +2.1% and +2.1% in the plane and −0.6% along its normal", "values": {"electron_barrier_eV": 0.39, "hole_barrier_eV": 4.96, "work_of_separation_J_per_m2": 1.33, "shortest_distance_across_A": 2.16, "interface_dipole_eV": 4.57}, "standard_errors": {"electron_barrier_eV": 0.2, "hole_barrier_eV": 0.2, "interface_dipole_eV": 0.2}, "definitions": {"electron_barrier_eV": "The substrate's conduction edge less the Fermi level.", "hole_barrier_eV": "The Fermi level less the substrate's valence edge.", "work_of_separation_J_per_m2": "The energy to part the interface into two relaxed slabs, with the film still strained.", "shortest_distance_across_A": "The shortest distance between an atom of the substrate and one of the film.", "interface_dipole_eV": "How far joining raises the film's levels against the substrate's, from where a common vacuum level puts them.", "standard_errors": "Rough allowances for tied endings, a field in a slab, charge in r²SCAN's bands or a semimetal's gap on the k-mesh. They aren't statistical, and leave out the method's own error."}, "search": ["the learned potential PET-MAD, with D3's dispersion, relaxed 32 placings of 2 pairs of endings, and has a work of separation of 1.50 J/m² for this one", "Ba₃V₂O₈ ends, before relaxing and in one cell of its face, in Ba, O₃ at 0.6 Å, V at 1.2 Å, BaO₂ at 2.7 Å", "PtCoO₂ ends, before relaxing and in one cell of its face, in Pt, O at 2.0 Å, Co at 3.0 Å"], "other_endings": ["in the same DFT with PtCoO₂ ending in O, Co at 1.0 Å, O at 1.9 Å, which ranks 0.64 J/m² behind: electron barrier 4.53 eV, hole barrier 0.81 eV, dipole +3.24 eV and work of separation 0.76 J/m², with a bare work function of 7.88 eV for PtCoO₂ and O–Ba nearest across (its joined cell's furthest atom, of O, moved 0.10 Å)"], "bonding": "shortest distance across 2.16 Å (Pt–O, the film's atom first); contacts within 1.17 times their covalent radii and 0.7 Å of both atoms' shortest: Pt–O 10.5 per nm² at 2.16 Å, Pt–Ba 3.5 per nm² at 2.44 Å", "structure": {"cell_A": [[5.751, 0.0, 0.0], [-2.875, 4.98, 0.0], [0.0, 0.0, 44.8]], "symbols": "Ba O O O V O Ba O V O O O Ba Ba O O O V O Ba O V O O O Ba Ba O O O V O Ba O V O O O Ba O Co O Pt O Co O Pt O Co O Pt O Co O Pt O Co O Pt O Co O Pt O Co O Pt O Co O Pt", "substrate_atoms": 39, "positions_from_the_learned_potential_A": [[-2.87, 4.98, 6.81], [4.27, 2.44, 7.27], [1.5, 2.48, 7.27], [2.85, 0.06, 7.26], [2.88, 1.66, 7.86], [2.87, 4.97, 9.27], [0.0, 3.33, 9.35], [2.88, 1.64, 9.57], [5.75, 0.0, 10.98], [1.48, 4.17, 11.55], [-1.48, 4.17, 11.55], [-0.0, 1.62, 11.55], [2.88, 1.66, 12.13], [-0.0, 3.32, 13.76], [1.4, 0.81, 14.33], [4.35, 0.81, 14.33], [2.88, 3.36, 14.33], [5.75, 0.0, 14.91], [0.0, 3.32, 16.36], [2.88, 1.66, 16.49], [2.88, 4.98, 16.62], [-0.0, 3.32, 18.06], [-1.4, 2.51, 18.65], [1.4, 2.51, 18.65], [0.0, 4.94, 18.65], [0.0, 0.0, 19.22], [2.88, 1.66, 20.85], [1.4, 4.13, 21.43], [-1.4, 4.13, 21.43], [-0.0, 1.7, 21.43], [-0.0, 3.32, 21.95], [2.88, 1.65, 23.82], [0.0, 0.02, 23.63], [-0.0, 3.3, 23.65], [2.88, 1.66, 25.53], [1.46, 0.84, 26.08], [4.32, 0.85, 26.08], [2.89, 3.32, 26.07], [0.0, 3.31, 25.99], [1.47, 2.53, 37.99], [2.9, 3.36, 37.15], [-1.41, 4.19, 36.17], [-1.41, 4.19, 34.2], [-1.42, 4.2, 32.2], [1.48, 2.52, 31.26], [2.91, 3.36, 30.27], [2.9, 3.36, 28.24], [-1.41, 2.53, 37.99], [0.03, 3.36, 37.15], [1.47, 4.19, 36.17], [1.47, 4.19, 34.2], [1.48, 4.2, 32.2], [-1.42, 2.52, 31.26], [0.03, 3.36, 30.44], [0.04, 3.37, 28.5], [2.9, 0.04, 37.99], [4.34, 0.87, 37.15], [0.03, 1.7, 36.17], [0.03, 1.7, 34.2], [0.03, 1.68, 32.2], [2.91, 0.05, 31.26], [4.35, 0.87, 30.27], [4.35, 0.86, 28.24], [0.03, 0.04, 37.99], [1.47, 0.87, 37.15], [2.9, 1.7, 36.17], [2.91, 1.7, 34.2], [2.91, 1.7, 32.19], [0.03, 0.04, 31.23], [1.47, 0.87, 30.27], [1.45, 0.86, 28.24]], "relaxed_positions_A": [[-2.87, 4.98, 6.81], [4.27, 2.44, 7.27], [1.5, 2.48, 7.27], [2.85, 0.06, 7.26], [2.88, 1.66, 7.86], [2.87, 4.97, 9.27], [0.0, 3.33, 9.35], [2.88, 1.64, 9.57], [5.75, 0.0, 10.98], [1.48, 4.17, 11.55], [-1.48, 4.17, 11.55], [0.0, 1.62, 11.55], [2.88, 1.66, 12.13], [0.0, 3.32, 13.76], [1.4, 0.81, 14.33], [4.35, 0.81, 14.33], [2.88, 3.36, 14.33], [5.75, 0.0, 14.91], [0.0, 3.32, 16.36], [2.88, 1.66, 16.49], [2.88, 4.98, 16.62], [0.0, 3.32, 18.06], [-1.4, 2.51, 18.65], [1.4, 2.51, 18.65], [0.0, 4.94, 18.65], [0.0, 0.0, 19.22], [2.88, 1.66, 20.85], [1.4, 4.13, 21.43], [-1.4, 4.13, 21.43], [0.0, 1.7, 21.43], [0.0, 3.32, 21.95], [2.88, 1.66, 23.75], [0.0, 0.02, 23.73], [0.01, 3.31, 23.64], [2.88, 1.68, 25.47], [1.46, 0.86, 26.07], [4.3, 0.86, 26.08], [2.88, 3.32, 26.06], [-0.0, 3.34, 26.02], [1.46, 2.52, 37.98], [2.9, 3.35, 37.13], [-1.42, 4.18, 36.16], [-1.42, 4.18, 34.19], [-1.43, 4.19, 32.19], [1.47, 2.51, 31.26], [2.9, 3.35, 30.25], [2.9, 3.35, 28.22], [-1.42, 2.52, 37.98], [0.02, 3.35, 37.13], [1.46, 4.18, 36.16], [1.46, 4.18, 34.19], [1.47, 4.18, 32.19], [-1.42, 2.51, 31.26], [0.02, 3.35, 30.43], [0.03, 3.35, 28.46], [2.9, 0.03, 37.98], [4.33, 0.86, 37.13], [0.02, 1.69, 36.16], [0.02, 1.69, 34.19], [0.02, 1.67, 32.19], [2.9, 0.03, 31.26], [4.34, 0.86, 30.25], [4.33, 0.86, 28.24], [0.02, 0.03, 37.98], [1.46, 0.86, 37.13], [2.9, 1.69, 36.16], [2.9, 1.69, 34.19], [2.9, 1.69, 32.18], [0.02, 0.03, 31.22], [1.46, 0.86, 30.25], [1.45, 0.85, 28.22]], "largest_force_eV_per_A": 0.027}, "notes_on_the_results": {"warnings": ["The Fermi level has reached r²SCAN's own conduction band, whose carriers hold it back, so the barriers are less sure. The edges are read just behind the relaxed atoms."]}, "run_times": ["structure search with the learned potential PET-MAD and D3 (71 atoms): 121 s on 16 vCPUs (AMD EPYC).", "r²SCAN+rVV10 potentials and edges of a bulk crystal in our DFT code (13 atoms): 6 s on 16 vCPUs (AMD EPYC).", "HSE06 band edges of a bulk crystal in our DFT code (13 atoms): 21 s on 16 vCPUs (AMD EPYC).", "r²SCAN+rVV10 relaxation of a slab in our DFT code, 5 runs (32 to 71 atoms): 37 to 364 s each on 16 vCPUs (AMD EPYC).", "r²SCAN+rVV10 single point of a slab in our DFT code, 5 runs (32 to 71 atoms): 80 to 536 s each on 16 vCPUs (Intel Xeon)."]}